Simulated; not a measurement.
{"property": "how strain changes a point defect's energies", "host": "monoclinic HfO2", "formula": "HfO2", "defect": "Ba on a site of Hf paired with Nb on a site of Hf", "symbol": "Ba_Hf–Nb_Hf", "method": "Plane-wave PAW DFT, in a supercell of 144 sites with one k-point away from Γ, Gaussian smearing of 0.01 eV and no symmetry, at 0 K and without vibrations, dispersion or spin–orbit coupling. Each charge starts from its own lowest site, structure and spin, which a search of many sites, rebonded shapes and random moves had found in r²SCAN and HSE06, without strain and with an older build. HSE06 relaxed the atoms to 0.005 eV/Å without strain, and to 0.01 at each strain of the series. DD-r²SCAN and r²SCAN each moved the atoms again, without strain. Each method has its own lattice and elastic constants, and its cutoff's middle is 510 eV in HSE06, 570 eV in DD-r²SCAN and 570 eV in r²SCAN. DD-r²SCAN is a dielectric-dependent global hybrid on r²SCAN, whose 22.0% of exact exchange is the inverse of r²SCAN's optical permittivity. Each relaxed cell was searched for lower electronic states, with an open shell's net spin held. A strained one starts from the unstrained structure and magnetic order, so another form may come lower under strain. Dipoles come from the stress less the perfect supercell's, averaged over the defect's own symmetry. Charged formation energies have Kumagai and Oba's correction, with r²SCAN's static permittivity and its slope in the strain. Their dipoles take the band edge's own slope, in place of the program's estimated offset.", "known_error": "Against measurements, and as a share of their mean size, HSE06 missed the volumes of 12 dopants in Si, Ge, GaAs and diamond by 20% on average, the pressure shifts of 16 levels in Si, Ge, GaAs and InP by 19%, and the traceless dipoles of 6 defects in Si and diamond by 26%, with every clear sign right. Most of those levels' shifts are largely the band's own. No other host was checked, and so no oxide or nitride.", "definitions": "Strain and stress are positive in tension. The conventional cell's a lies along x and its b in the plane of x and y, and tensors are listed as xx, yy, zz, yz, xz and xy. The elastic dipole is minus the formation energy's slope in the strain, with the atoms' chemical potentials fixed. The relaxation volume is that energy's slope in the pressure, where 1 Å³ is 6.24 meV/GPa. It's the crystal's change of volume at a fixed number of sites. An atom's listed neighbours are only its nearest, and may leave out bonds that are over about a tenth longer. A charged defect's values depend on where its electrons go, and have the Fermi level tied to the valence band's top unless they name the conduction band. Where a strain splits either edge, dipoles and slopes take its mean, while the series takes the highest valence state and the lowest conduction one. Under biaxial strain the crystal is a film on the named plane with a free face, and under uniaxial stress a bar along the named direction with free sides, both by linear elasticity. The values hold only for the printed form and its copies under the host's symmetry. Any form on an unlike site or along an unlike bond wasn't strained, though it can lie close in energy and have slopes of the other sign.", "notes": ["At the charge -3: In the search this pair lay above its separated parts at every Fermi level, so it isn't bound, and would last only while they can't move.", "By the search it can also take the charge +1 and +2, at which it wasn't strained.", "All the methods share a supercell and k-point that needn't have the host's symmetry. Where an unpaired electron has nearly equal orbitals to choose from, that can pick one or turn the dipole.", "At a biaxial strain of -2% in HSE06, the charge -1 may have changed its form, as an atom moved 0.34 Å.", "At a volume change of +1.5% in HSE06, the charge -3 may have changed its form, as an atom moved 0.32 Å.", "At a biaxial strain of -2% in HSE06, the charge -3 may have changed its form, as an atom moved 1.01 Å.", "At a biaxial strain of -1% in HSE06, the charge -3 may have changed its form, as an atom moved 0.79 Å and its energy is 23 meV higher than the stresses account for."], "host_crystal": {"space_group": "P2_1/c", "a_b_c_Å": {"HSE06": [5.127, 5.174, 5.302], "DD-r²SCAN": [5.102, 5.164, 5.274], "r²SCAN": [5.113, 5.182, 5.295]}, "β_in_HSE06_degrees": 99.6, "volume_per_atom_Å3": {"HSE06": 11.56, "DD-r²SCAN": 11.42, "r²SCAN": 11.53}, "bulk_modulus_GPa": {"HSE06": 209, "DD-r²SCAN": 202, "r²SCAN": 195}, "elastic_constants_in_HSE06_GPa": {"C11": 358, "C12": 180, "C13": 107, "C15": 45, "C22": 421, "C23": 174, "C25": -9, "C33": 305, "C35": 2, "C44": 97, "C46": -11, "C55": 101, "C66": 141}, "band_gap_eV": {"HSE06": 5.72, "DD-r²SCAN": 6.59, "r²SCAN": 4.59}, "gap_under_pressure_meV_per_GPa": {"HSE06": 0.4, "DD-r²SCAN": 7.8, "r²SCAN": 5.4}, "dipole_to_add_per_unit_charge_for_the_conduction_band_in_HSE06_eV": [0.9, 1.7, -2.1, 0.0, -2.7, 0.0]}, "states": [{"charge": -1, "net_spin_μB": 0, "structure_in_HSE06": {"point_group_within_0.1_Å": "1", "in_words": "One Ba has 7 O at 2.34 to 2.58 Å and 1 Nb at 3.36 Å, and lies 0.23 Å from a site of Hf, which in the perfect crystal has 7 neighbours at a mean 2.15 Å. One Nb has 5 O at 1.85 to 2.12 Å and 2 O at 2.30 to 2.33 Å, and lies on a site of Hf, which in the perfect crystal has 7 neighbours at a mean 2.15 Å. The host's other largest moves are O by 0.49 Å, O by 0.40 Å, O by 0.37 Å and O by 0.35 Å.", "nearest_atoms_Å": ["Ba -1.17 0.15 -1.20", "Nb 1.17 -0.15 1.19", "O -0.33 0.93 1.11", "O 0.86 -0.82 -0.55", "O 0.00 -1.60 1.81", "O 1.87 1.32 2.51", "O 2.26 -1.13 2.73", "O 2.27 1.44 -0.06", "O 3.01 -1.21 0.23", "O -0.11 2.16 -1.82", "O -2.17 -1.38 -2.74", "O -2.58 -1.41 0.20", "O -2.54 1.48 -2.90", "O -2.95 1.53 0.05"]}, "Bader_charges_and_volumes_in_HSE06": "Ba +1.55 e and 19.2 Å³; Nb +2.90 e and 9.0 Å³; the perfect host's Hf +2.77 e and 9.8 Å³; the perfect host's O -1.39 e and 12.5 Å³", "elastic_dipole_eV": {"HSE06": [28.3, 23.0, 16.2, -1.8, 5.2, 3.5], "DD-r²SCAN": [29.2, 23.9, 15.9, -1.8, 6.0, 3.4], "r²SCAN": [28.7, 23.7, 15.6, -1.7, 5.9, 3.2]}, "relaxation_volume_Å3": {"HSE06": 16.1, "DD-r²SCAN": 16.2, "r²SCAN": 16.6}, "relaxation_volume_with_the_Fermi_level_at_the_conduction_band_Å3": {"HSE06": 16.0, "DD-r²SCAN": 14.9, "r²SCAN": 15.8}, "slopes_of_the_formation_energy": {"meV_per_%_of_biaxial_strain": {"(0 0 1)": {"HSE06": -346, "DD-r²SCAN": -362, "r²SCAN": -357}}, "meV_per_%_of_strain_under_uniaxial_stress": {"[1 0 0]": {"HSE06": -149, "DD-r²SCAN": -154, "r²SCAN": -150}}}}, {"charge": -2, "net_spin_μB": 1, "structure_in_HSE06": {"point_group_within_0.04_Å": "1", "in_words": "One Ba has 7 O at 2.35 to 2.58 Å and 1 Nb at 3.34 Å, and lies 0.22 Å from a site of Hf, which in the perfect crystal has 7 neighbours at a mean 2.15 Å. One Nb has 7 O at 1.92 to 2.38 Å, and lies on a site of Hf, which in the perfect crystal has 7 neighbours at a mean 2.15 Å. The host's other largest moves are O by 0.56 Å, O by 0.40 Å, O by 0.34 Å and O by 0.33 Å. The largest moments, in μB, are 0.75 on Nb.", "nearest_atoms_Å": ["Ba -1.21 0.13 -1.15", "Nb 1.20 -0.13 1.14", "O 0.95 -0.67 -0.69", "O -0.45 0.97 1.13", "O -0.02 -1.64 1.80", "O 1.83 1.36 2.55", "O 2.27 -1.14 2.74", "O 2.29 1.48 -0.06", "O -0.12 2.13 -1.82", "O 3.03 -1.30 0.16", "O -2.19 -1.38 -2.73", "O -2.63 -1.43 0.22", "O -2.55 1.47 -2.88", "O -3.03 1.53 0.05"]}, "Bader_charges_and_volumes_in_HSE06": "Ba +1.54 e and 19.2 Å³; Nb +2.53 e and 10.4 Å³", "elastic_dipole_eV": {"HSE06": [32.2, 24.9, 14.9, -1.1, 3.8, 3.6], "DD-r²SCAN": [33.7, 25.7, 16.0, -1.2, 4.4, 3.8], "r²SCAN": [32.7, 25.0, 15.4, -1.1, 4.4, 3.6]}, "relaxation_volume_Å3": {"HSE06": 17.2, "DD-r²SCAN": 18.1, "r²SCAN": 18.3}, "relaxation_volume_with_the_Fermi_level_at_the_conduction_band_Å3": {"HSE06": 17.1, "DD-r²SCAN": 15.6, "r²SCAN": 16.5}, "slopes_of_the_formation_energy": {"meV_per_%_of_biaxial_strain": {"(0 0 1)": {"HSE06": -421, "DD-r²SCAN": -428, "r²SCAN": -416}}, "meV_per_%_of_strain_under_uniaxial_stress": {"[1 0 0]": {"HSE06": -189, "DD-r²SCAN": -200, "r²SCAN": -192}}}}, {"charge": -3, "net_spin_μB": 2, "structure_in_HSE06": {"point_group_within_0.04_Å": "1", "in_words": "One Ba has 7 O at 2.33 to 2.59 Å and 1 Nb at 3.35 Å, and lies 0.21 Å from a site of Hf, which in the perfect crystal has 7 neighbours at a mean 2.15 Å. One Nb has 7 O at 2.02 to 2.35 Å, and lies on a site of Hf, which in the perfect crystal has 7 neighbours at a mean 2.15 Å. The host's other largest moves are O by 0.52 Å, O by 0.39 Å, O by 0.34 Å and O by 0.33 Å. The largest moments, in μB, are 1.43 on Nb.", "nearest_atoms_Å": ["Ba -1.25 0.12 -1.12", "Nb 1.24 -0.12 1.11", "O 0.88 -0.74 -0.77", "O -0.49 1.02 1.10", "O -0.09 -1.70 1.79", "O 1.80 1.41 2.61", "O 2.28 -1.19 2.76", "O 2.26 1.50 -0.08", "O 3.01 -1.31 0.12", "O -0.17 2.11 -1.85", "O -2.22 -1.39 -2.73", "O -2.69 -1.45 0.21", "O -3.10 1.52 0.04", "O -2.60 1.45 -2.89"]}, "Bader_charges_and_volumes_in_HSE06": "Ba +1.54 e and 19.2 Å³; Nb +2.13 e and 11.9 Å³", "elastic_dipole_eV": {"HSE06": [39.3, 29.8, 18.9, 0.7, 2.4, 4.2], "DD-r²SCAN": [40.3, 30.2, 19.6, 0.9, 2.8, 4.3], "r²SCAN": [39.0, 29.0, 19.1, 0.8, 2.8, 4.2]}, "relaxation_volume_Å3": {"HSE06": 21.6, "DD-r²SCAN": 22.4, "r²SCAN": 22.5}, "relaxation_volume_with_the_Fermi_level_at_the_conduction_band_Å3": {"HSE06": 21.4, "DD-r²SCAN": 18.6, "r²SCAN": 19.9}, "slopes_of_the_formation_energy": {"meV_per_%_of_biaxial_strain": {"(0 0 1)": {"HSE06": -509, "DD-r²SCAN": -510, "r²SCAN": -489}}, "meV_per_%_of_strain_under_uniaxial_stress": {"[1 0 0]": {"HSE06": -243, "DD-r²SCAN": -253, "r²SCAN": -245}}}}], "levels": [{"transition": "(-1/-2)", "above_the_valence_band_eV": {"HSE06": 4.26, "DD-r²SCAN": 4.64, "r²SCAN": 3.58}, "growth_of_its_distance_from_the_valence_band_meV_per_GPa": {"HSE06": 7, "DD-r²SCAN": 12, "r²SCAN": 10}, "growth_of_its_distance_from_the_conduction_band_meV_per_GPa": {"HSE06": -7, "DD-r²SCAN": -4, "r²SCAN": -5}}, {"transition": "(-2/-3)", "above_the_valence_band_eV": {"HSE06": 5.06, "DD-r²SCAN": 5.48, "r²SCAN": 4.28}, "growth_of_its_distance_from_the_valence_band_meV_per_GPa": {"HSE06": 27, "DD-r²SCAN": 26, "r²SCAN": 27}, "growth_of_its_distance_from_the_conduction_band_meV_per_GPa": {"HSE06": -27, "DD-r²SCAN": -19, "r²SCAN": -21}}], "agreement_of_the_methods": "Each of the defect's volumes and slopes has 3 methods. Of the 16 that aren't close to zero, they agree on every sign, and their range is a median 5% of the largest size. They agree on the order of the charges' volumes.", "series_in_HSE06": {"hydrostatic_pressure": {"volume_change_%": [-1.5, 0.0, 1.5], "pressure_GPa": [3.05, 0.0, -3.16], "band_gap_eV": [5.732, 5.718, 5.723], "charge_-1": {"change_in_formation_energy_meV": [306, 0, -325], "mean_distance_from_Ba_to_its_7_nearest_O_Å": [2.463, 2.475, 2.491], "mean_distance_from_Nb_to_its_3_nearest_O_Å": [1.902, 1.902, 1.907]}, "charge_-2": {"change_in_formation_energy_meV": [338, 0, -338], "mean_distance_from_Ba_to_its_7_nearest_O_Å": [2.468, 2.476, 2.486], "mean_distance_from_Nb_to_its_4_nearest_O_Å": [2.023, 2.027, 2.033]}, "charge_-3": {"change_in_formation_energy_meV": [410, 0, -429], "mean_distance_from_Ba_to_its_7_nearest_O_Å": [2.473, 2.476, 2.487], "mean_distance_from_Nb_to_its_6_nearest_O_Å": [2.154, 2.158, 2.167]}, "(-1/-2)_above_the_valence_band_eV": [4.293, 4.262, 4.248], "(-2/-3)_above_the_valence_band_eV": [5.135, 5.062, 4.972]}, "biaxial_strain_on_(0 0 1)": {"strain_%": [-2.0, -1.0, 0.0, 1.0, 2.0], "stress_GPa": [-8.91, -4.41, 0.0, 4.24, 8.28], "volume_change_per_unit_strain": 1.08, "band_gap_eV": [5.882, 5.782, 5.718, 5.67, 5.63], "rise_of_the_valence_top_beyond_its_mean_slope_meV": [-37, -8, 0, -7, -28], "charge_-1": {"change_in_formation_energy_meV": [624, 333, 0, -352, -708], "mean_distance_from_Ba_to_its_7_nearest_O_Å": [2.469, 2.47, 2.475, 2.486, 2.498], "mean_distance_from_Nb_to_its_3_nearest_O_Å": [1.905, 1.904, 1.902, 1.903, 1.907]}, "charge_-2": {"change_in_formation_energy_meV": [896, 433, 0, -412, -807], "mean_distance_from_Ba_to_its_7_nearest_O_Å": [2.455, 2.465, 2.476, 2.487, 2.5], "mean_distance_from_Nb_to_its_4_nearest_O_Å": [2.011, 2.019, 2.027, 2.035, 2.042]}, "charge_-3": {"change_in_formation_energy_meV": [897, 484, 0, -496, -967], "mean_distance_from_Ba_to_its_7_nearest_O_Å": [2.484, 2.481, 2.476, 2.487, 2.499], "mean_distance_from_Nb_to_its_6_nearest_O_Å": [2.153, 2.151, 2.158, 2.169, 2.179]}, "(-1/-2)_above_the_valence_band_eV": [4.534, 4.361, 4.262, 4.201, 4.163], "(-2/-3)_above_the_valence_band_eV": [5.063, 5.114, 5.062, 4.978, 4.902]}, "uniaxial_stress_along_[1 0 0]": {"strain_%": [-1.0, 0.0, 1.0], "stress_GPa": [-2.48, 0.0, 2.59], "volume_change_per_unit_strain": 0.49, "band_gap_eV": [5.737, 5.718, 5.7], "charge_-1": {"change_in_formation_energy_meV": [142, 0, -156], "mean_distance_from_Ba_to_its_7_nearest_O_Å": [2.472, 2.475, 2.478], "mean_distance_from_Nb_to_its_3_nearest_O_Å": [1.901, 1.902, 1.902]}, "charge_-2": {"change_in_formation_energy_meV": [183, 0, -196], "mean_distance_from_Ba_to_its_7_nearest_O_Å": [2.474, 2.476, 2.479], "mean_distance_from_Nb_to_its_4_nearest_O_Å": [2.026, 2.027, 2.028]}, "charge_-3": {"change_in_formation_energy_meV": [235, 0, -250], "mean_distance_from_Ba_to_its_7_nearest_O_Å": [2.475, 2.476, 2.478], "mean_distance_from_Nb_to_its_6_nearest_O_Å": [2.158, 2.158, 2.16]}, "(-1/-2)_above_the_valence_band_eV": [4.303, 4.262, 4.222], "(-2/-3)_above_the_valence_band_eV": [5.114, 5.062, 5.008]}}, "run_times": ["HSE06 relaxation and search for lower states of the perfect supercell, in the DFT code (144 atoms): 42 s on one H200.", "HSE06 relaxation and search for lower states, in the DFT code, 3 runs (144 atoms): 42 to 53 s each on one H100.", "HSE06 relaxations and searches for lower states under strain of the perfect supercell, in the DFT code, 2 runs (144 atoms): 76 to 92 s each on one H200.", "HSE06 relaxations and searches for lower states under strain of the perfect supercell, in the DFT code (144 atoms): 138 s on one H100.", "HSE06 relaxations and searches for lower states under strain, in the DFT code, 3 runs (144 atoms): 290 to 348 s each on one H100.", "DD-r²SCAN relaxation and search for lower states of the perfect supercell, in the DFT code (144 atoms): 56 s on one H200.", "DD-r²SCAN relaxation and search for lower states, in the DFT code, 3 runs (144 atoms): 64 to 75 s each on one H100.", "r²SCAN relaxation and search for lower states of the perfect supercell, in the DFT code (144 atoms): 178 s on 16 vCPUs (AMD EPYC).", "r²SCAN relaxation and search for lower states, in the DFT code, 3 runs (144 atoms): 405 to 409 s each on 16 vCPUs (AMD EPYC 9755)."]}